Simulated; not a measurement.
{"property": "how strain changes a point defect's energies", "host": "zinc-blende GaAs", "formula": "GaAs", "defect": "an interstitial Ni", "symbol": "Ni_i", "method": "Plane-wave PAW DFT, in a supercell of 256 sites with one k-point away from Γ, Gaussian smearing of 0.01 eV and no symmetry, at 0 K and without vibrations, dispersion or spin–orbit coupling. Each charge starts from its own lowest site, structure and spin, which a search of many sites, rebonded shapes and random moves had found in r²SCAN and HSE06, without strain. HSE06 relaxed the atoms to 0.005 eV/Å without strain, and to 0.01 at each strain of the series. DD-r²SCAN and r²SCAN each moved the atoms again, without strain. Each method has its own lattice and elastic constants, and its cutoff's middle is 390 eV in HSE06, 570 eV in DD-r²SCAN and 570 eV in r²SCAN. DD-r²SCAN is a dielectric-dependent global hybrid on r²SCAN, whose 8.6% of exact exchange is the inverse of r²SCAN's optical permittivity. G₀W₀ gives only the slope of the host's gap, on r²SCAN's orbitals and lattice and among 6×6×6 k-points, and warned that its gap or screening isn't converged. Each relaxed cell was searched for lower electronic states, with an open shell's net spin held. A strained one starts from the unstrained structure and magnetic order, so another form may come lower under strain. Dipoles come from the stress less the perfect supercell's, averaged over the defect's own symmetry. Charged formation energies have Kumagai and Oba's correction, with r²SCAN's static permittivity and its slope in the strain. Their dipoles take the band edge's own slope, in place of the program's estimated offset.", "known_error": "Against measurements, and as a share of their mean size, HSE06 missed the volumes of 12 dopants in Si, Ge, GaAs and diamond by 20% on average, the pressure shifts of 16 levels in Si, Ge, GaAs and InP by 19%, and the traceless dipoles of 6 defects in Si and diamond by 26%, with every clear sign right. Most of those levels' shifts are largely the band's own. No other host was checked, and so no oxide or nitride.", "definitions": "Strain and stress are positive in tension. The conventional cell's a lies along x and its b in the plane of x and y, and tensors are listed as xx, yy, zz, yz, xz and xy. The elastic dipole is minus the formation energy's slope in the strain, with the atoms' chemical potentials fixed. The relaxation volume is that energy's slope in the pressure, where 1 Å³ is 6.24 meV/GPa. It's the crystal's change of volume at a fixed number of sites. An atom's listed neighbours are only its nearest, and may leave out bonds that are over about a tenth longer. A charged defect's values depend on where its electrons go, and have the Fermi level tied to the valence band's top unless they name the conduction band. Where a strain splits either edge, dipoles and slopes take its mean, while the series takes the highest valence state and the lowest conduction one. Under biaxial strain the crystal is a film on the named plane with a free face, and under uniaxial stress a bar along the named direction with free sides, both by linear elasticity. Planes or directions that are alike in HSE06 are listed apart where another method tells them apart. They may be alike only by chance. Otherwise that method's state has less symmetry, or a slight distortion was averaged away in HSE06, and then which of them is singled out is arbitrary. Slopes are for the printed orientation under each equivalent plane or direction. The series takes at each sign the one that lowers the energy most, as if the defect could turn. Each charge is oriented and turned by itself, so the difference of two charges' printed slopes needn't be a level's.", "notes": ["In r²SCAN the dipole of the charge +1 has other axes than in HSE06, so that state has turned or taken another distortion."], "host_crystal": {"space_group": "F-43m", "a_b_c_Å": {"HSE06": [5.684, 5.684, 5.684], "DD-r²SCAN": [5.658, 5.658, 5.658], "r²SCAN": [5.668, 5.668, 5.668]}, "volume_per_atom_Å3": {"HSE06": 22.95, "DD-r²SCAN": 22.64, "r²SCAN": 22.76}, "bulk_modulus_GPa": {"HSE06": 72, "DD-r²SCAN": 75, "r²SCAN": 72}, "elastic_constants_in_HSE06_GPa": {"C11": 117, "C12": 50, "C44": 60}, "band_gap_eV": {"HSE06": 1.28, "DD-r²SCAN": 1.4, "r²SCAN": 0.96}, "gap_under_pressure_meV_per_GPa": {"HSE06": 117.0, "DD-r²SCAN": 113.3, "r²SCAN": 110.7, "G₀W₀": 123.9}, "dipole_to_add_per_unit_charge_for_the_conduction_band_in_HSE06_eV": [8.4, 8.4, 8.4, 0.0, 0.0, 0.0]}, "states": [{"charge": 1, "net_spin_μB": 1, "structure_in_HSE06": {"point_group_within_0.04_Å": "-42m", "in_words": "One Ni lies between the sites, with 4 Ga at 2.57 Å and 6 As at 2.80 to 2.87 Å. The largest moments, in μB, are 0.90 on Ni.", "nearest_atoms_Å": ["Ni 0.00 0.00 0.00", "Ga 1.49 -1.46 1.50", "Ga -1.50 1.46 1.49", "Ga 1.49 1.46 -1.50", "Ga -1.50 -1.46 -1.50", "As 0.00 -2.80 0.00", "As 0.00 2.80 0.00", "As 2.86 0.00 0.00", "As 0.00 0.00 2.86", "As -0.01 0.00 -2.86", "As -2.87 0.00 0.00"]}, "Bader_charges_and_volumes_in_HSE06": "Ni +0.32 e and 13.4 Å³; the perfect host's As -0.82 e and 29.4 Å³; the perfect host's Ga +0.82 e and 16.5 Å³", "elastic_dipole_eV": {"HSE06": [4.1, 1.9, 4.1, 0.0, 0.0, 0.0], "DD-r²SCAN": [4.2, 1.5, 4.2, 0.0, 0.0, 0.0], "r²SCAN": [4.0, 4.0, 1.0, 0.0, 0.0, 0.0]}, "relaxation_volume_Å3": {"HSE06": 7.4, "DD-r²SCAN": 7.0, "r²SCAN": 6.7}, "relaxation_volume_with_the_Fermi_level_at_the_conduction_band_Å3": {"HSE06": 26.2, "DD-r²SCAN": 25.2, "r²SCAN": 24.4}, "slopes_of_the_formation_energy": {"meV_per_%_of_biaxial_strain": {"(0 0 1)": {"HSE06": -25, "DD-r²SCAN": -21, "r²SCAN": -72}, "(0 1 0)": {"HSE06": -66, "DD-r²SCAN": -70, "r²SCAN": -16}, "(1 0 0)": {"HSE06": -25, "DD-r²SCAN": -21, "r²SCAN": -16}}, "meV_per_%_of_strain_under_uniaxial_stress": {"[1 1 0], [1 -1 0]": {"HSE06": -12, "DD-r²SCAN": -10, "r²SCAN": -35}, "[1 0 -1], [1 0 1]": {"HSE06": -32, "DD-r²SCAN": -35, "r²SCAN": -8}, "[0 1 1], [0 1 -1]": {"HSE06": -12, "DD-r²SCAN": -10, "r²SCAN": -8}}}}, {"charge": 0, "net_spin_μB": 0, "structure_in_HSE06": {"point_group_within_0.04_Å": "3m", "in_words": "One Ni lies between the sites, with 3 As at 2.40 Å and 3 Ga at 2.43 Å.", "nearest_atoms_Å": ["Ni 0.00 0.00 0.00", "As 0.78 -0.78 -2.12", "As -2.13 -0.78 0.78", "As 0.78 2.12 0.78", "Ga -0.65 -2.25 -0.65", "Ga 2.25 0.64 -0.64", "Ga -0.65 0.64 2.25"]}, "Bader_charges_and_volumes_in_HSE06": "Ni -0.11 e and 14.7 Å³", "elastic_dipole_eV": {"HSE06": [3.0, 3.0, 3.0, -0.8, 0.8, -0.8], "DD-r²SCAN": [3.3, 3.3, 3.3, -1.0, 1.0, -1.0], "r²SCAN": [3.3, 3.3, 3.3, -1.0, 1.0, -1.0]}, "relaxation_volume_Å3": {"HSE06": 6.8, "DD-r²SCAN": 7.0, "r²SCAN": 7.4}, "slopes_of_the_formation_energy": {"meV_per_%_of_biaxial_strain": {"(0 0 1), (0 1 0), (1 0 0)": {"HSE06": -35, "DD-r²SCAN": -38, "r²SCAN": -38}}, "meV_per_%_of_strain_under_uniaxial_stress": {"[1 1 0], [1 0 -1], [0 1 1]": {"HSE06": -9, "DD-r²SCAN": -9, "r²SCAN": -9}, "[1 -1 0], [0 1 -1], [1 0 1]": {"HSE06": -26, "DD-r²SCAN": -28, "r²SCAN": -29}}}}], "levels": [{"transition": "(+1/0)", "notes": ["In r²SCAN it lies outside the gap."], "above_the_valence_band_eV": {"HSE06": 0.66, "DD-r²SCAN": 0.36, "r²SCAN": -0.05}, "growth_of_its_distance_from_the_valence_band_meV_per_GPa": {"HSE06": -4, "DD-r²SCAN": 0, "r²SCAN": 4}, "growth_of_its_distance_from_the_conduction_band_meV_per_GPa": {"HSE06": 121, "DD-r²SCAN": 113, "r²SCAN": 106}}], "agreement_of_the_methods": "Each of the defect's volumes and slopes has 3 methods. Of the 14 that aren't close to zero, they differ on the sign of 1 (the shift of (+1/0) from the valence band), and their range is a median 24% of the largest size.", "series_in_HSE06": {"hydrostatic_pressure": {"volume_change_%": [-1.5, 0.0, 1.5], "pressure_GPa": [1.12, 0.0, -1.04], "band_gap_eV": [1.413, 1.285, 1.158], "charge_+1": {"change_in_formation_energy_meV": [51, 0, -48], "the_same_at_the_conduction_band_meV": [179, 0, -174], "mean_distance_from_Ni_to_its_4_nearest_Ga_Å": [2.561, 2.57, 2.58]}, "charge_0": {"change_in_formation_energy_meV": [47, 0, -44], "mean_distance_from_Ni_to_its_3_nearest_As_Å": [2.387, 2.396, 2.405]}, "(+1/0)_above_the_valence_band_eV": [0.657, 0.661, 0.664]}, "biaxial_strain_on_(0 0 1)_unless_another_is_named": {"strain_%": [-2.0, -1.0, 0.0, 1.0, 2.0], "stress_GPa": [-2.67, -1.29, 0.0, 1.2, 2.32], "volume_change_per_unit_strain": 1.15, "band_gap_eV": [1.392, 1.342, 1.285, 1.114, 0.947], "rise_of_the_valence_top_beyond_its_mean_slope_meV": [82, 39, 0, 72, 141], "what_spin–orbit_coupling_would_add_to_that_rise_meV": [1, 1, 0, -29, -48], "charge_+1": {"plane": ["(0 0 1)", "(0 0 1)", null, "(0 1 0)", "(0 1 0)"], "change_in_formation_energy_meV": [88, 51, 0, 6, 7], "the_same_at_the_conduction_band_meV": [196, 108, 0, -165, -331], "mean_distance_from_Ni_to_its_4_nearest_Ga_Å": [2.555, 2.563, 2.57, 2.578, 2.585]}, "charge_0": {"change_in_formation_energy_meV": [72, 36, 0, -34, -68], "mean_distance_from_Ni_to_its_3_nearest_As_Å": [2.383, 2.389, 2.396, 2.403, 2.411]}, "(+1/0)_above_the_valence_band_eV": [0.645, 0.646, 0.661, 0.621, 0.586]}, "uniaxial_stress_along_[1 1 0]_unless_another_is_named": {"strain_%": [-1.0, 0.0, 1.0], "stress_GPa": [-1.25, 0.0, 1.19], "volume_change_per_unit_strain": 0.56, "band_gap_eV": [1.27, 1.285, 1.2], "rise_of_the_valence_top_beyond_its_mean_slope_meV": [59, 0, 34], "what_spin–orbit_coupling_would_add_to_that_rise_meV": [-24, 0, -7], "charge_+1": {"direction": ["[1 1 0]", null, "[1 0 -1]"], "change_in_formation_energy_meV": [68, 0, 2], "the_same_at_the_conduction_band_meV": [53, 0, -83], "mean_distance_from_Ni_to_its_4_nearest_Ga_Å": [2.567, 2.57, 2.574]}, "charge_0": {"direction": ["[1 1 0]", null, "[1 -1 0]"], "change_in_formation_energy_meV": [9, 0, -27], "mean_distance_from_Ni_to_its_3_nearest_As_Å": [2.391, 2.396, 2.398]}, "(+1/0)_above_the_valence_band_eV": [0.602, 0.661, 0.632]}}, "run_times": ["HSE06 relaxation and search for lower states of the perfect supercell, in the DFT code (256 atoms): 90 s on one H200.", "HSE06 relaxation and search for lower states, in the DFT code, 2 runs (257 atoms): 120 to 284 s each on one H100.", "HSE06 relaxations and searches for lower states under strain of the perfect supercell, in the DFT code, 6 runs (256 atoms): 169 to 315 s each on one H200.", "HSE06 relaxations and searches for lower states under strain, in the DFT code, 2 runs (257 atoms): 843 to 1,790 s each on one H100.", "DD-r²SCAN relaxation and search for lower states of the perfect supercell, in the DFT code (256 atoms): 180 s on one H100.", "DD-r²SCAN relaxation and search for lower states, in the DFT code, 2 runs (257 atoms): 209 to 278 s each on one H100.", "r²SCAN relaxation and search for lower states of the perfect supercell, in the DFT code (256 atoms): 332 s on 32 vCPUs (AMD EPYC).", "r²SCAN relaxation and search for lower states, in the DFT code, 2 runs (257 atoms): 882 to 4,269 s each on 32 vCPUs (AMD EPYC, AMD EPYC 9755)."]}